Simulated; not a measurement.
{"material": "Pnma SrZnO₂(001) on P6₃/mmc MoSe₂(0001)", "family": "junctions of semiconductors and insulators", "design": {"substrate": "MoSe2", "film": "SrZnO2", "fit": 1}, "method": "One abrupt interface between two stoichiometric slabs in vacuum, at 0 K, with the film strained to the substrate. Indices are on the axes of each space group's standard setting. Each crystal was relaxed beforehand in r²SCAN+rVV10 in VASP. The learned potential PET-MAD ranked its faces and endings, and with D3 chose the arrangement, and but for magnetic metals and some other magnets set the film's thinning and inner displacements and each slab's far face, which DFT holds as they are. r²SCAN+rVV10 in our DFT code (PAW, 480 eV, dipole correction) relaxed up to 6 Å on each side of the interface, and the same atoms of each slab alone, for up to three pairs of endings. The values are those of the pair with the highest work of separation less the cost of its two cuts, which is the potential's less what the bare slabs gain in DFT. Band edges are those of the unstrained bulk crystals in HSE06, plus any spin–orbit shift from r²SCAN in VASP, lined up by the atoms' potentials in each slab's middle, and followed to the interface along any field there.", "check_against_measurements": {"summary": "The valence offsets were compared with published measurements on 103 pairs, whatever face was measured, and the conduction offsets on 40, many of them derived from measured gaps. They were 0.91 and 0.93 eV off (root mean square). Half of the valence offsets were within 0.38 eV, but 19 missed by over 1 eV, and the worst by 3.9 eV. Sorted afterwards, those with a face that is said to be made neutral by a partly filled plane, or with a warning of a field, did no better than predicting no change, and those with a gap of over 6 eV were about 1.2 eV off. The work and the dipole are unchecked. About a fifth of the library was added after this comparison: most of its magnets, ordered alloys and semimetals, every crystal of over 24 atoms, and those with Pr, Nd or a noble gas.", "properties": {"valence offset": {"bar": "missed, with a mean error in a change of 0.92 eV, against a bar of 0.35 and 1.76 for predicting no change", "least_change_taken_as_resolved": "0.95 eV"}, "conduction offset": {"bar": "missed, with a mean error in a change of 0.70 eV, against a bar of 0.35 and 1.42 for predicting no change", "least_change_taken_as_resolved": "0.95 eV"}}}, "warnings": ["Nothing tests how far the two crystals would react in time, or whether this interface could be grown. Other faces, endings or oxygen contents can give very different values."], "substrate": {"formula": "MoSe2", "space_group": "P6_3/mmc", "lattice_lengths_A": [3.31, 3.31, 13.126], "face": "(0001)", "cells_in_the_ending": 1, "outer_planes_before_relaxing": "Se, Mo at 1.7 Å", "on_the_relaxed_bare_face": "each element's outermost atom lies at a depth of 0.0 Å for Se and 1.7 Å for Mo", "hse06_gap_eV": 1.4, "r2scan_rvv10_gap_without_spin_orbit_coupling_eV": 1.0, "spin_orbit_coupling_included": true, "bare_ionisation_energy_eV": 5.4, "bare_electron_affinity_eV": 4.0}, "film": {"formula": "SrZnO2", "space_group": "Pnma", "lattice_lengths_A": [5.791, 3.333, 11.318], "face": "(001)", "cells_in_the_ending": 1, "outer_planes_before_relaxing": "O, SrZn at 1.0 Å, O₂ at 2.4 Å", "on_the_relaxed_bare_face": "each element's outermost atom lies at a depth of 0.0 Å for O, 0.7 Å for Zn and 1.0 Å for Sr", "note": "The lattice lengths are the unstrained crystal's, and the bare levels the strained film's.", "hse06_gap_eV": 3.86, "r2scan_rvv10_gap_without_spin_orbit_coupling_eV": 2.74, "spin_orbit_coupling_included": true, "bare_ionisation_energy_eV": 6.51, "bare_electron_affinity_eV": 2.66}, "fit": "1 cell of SrZnO₂(001) on 2 of MoSe₂(0001), with [010] along [11-20], in 19.0 Å² and 56 atoms; the film is strained by −0.7% and −1.0% in the plane and +0.4% along its normal", "values": {"valence_offset_eV": -1.37, "conduction_offset_eV": 1.08, "work_of_separation_J_per_m2": 0.55, "shortest_distance_across_A": 2.99, "interface_dipole_eV": -0.26, "alignment": "straddling (type I), with the lower conduction edge in MoSe₂ and the higher valence edge in MoSe₂"}, "standard_errors": {}, "definitions": {"valence_offset_eV": "The film's valence edge less the substrate's.", "conduction_offset_eV": "The film's conduction edge less the substrate's.", "work_of_separation_J_per_m2": "The energy to part the interface into two relaxed slabs, with the film still strained.", "shortest_distance_across_A": "The shortest distance between an atom of the substrate and one of the film.", "interface_dipole_eV": "How far joining raises the film's levels against the substrate's, from where a common vacuum level puts them."}, "search": ["the learned potential PET-MAD, with D3's dispersion, relaxed 32 placings, and has a work of separation of 0.69 J/m² for this one", "MoSe₂ ends, before relaxing and in one cell of its face, in Se, Mo at 1.7 Å", "SrZnO₂ ends, before relaxing and in one cell of its face, in O, SrZn at 1.0 Å, O₂ at 2.4 Å"], "other_endings": [], "bonding": "shortest distance across 2.99 Å (O–Se, the film's atom first); contacts within 1.17 times their covalent radii and 0.7 Å of both atoms' shortest: Sr–Se 5.3 per nm² at 3.59 Å", "structure": {"cell_A": [[3.31, 0.0, 0.0], [0.0, 5.733, 0.0], [0.0, 0.0, 60.48]], "symbols": "Se Mo Se Se Mo Se Se Mo Se Se Mo Se Se Mo Se Se Mo Se Se Mo Se Se Mo Se O Zn Sr O O Sr Zn O O Zn Sr O O Sr Zn O O Zn Sr O O Sr Zn O O Zn Sr O O Sr Zn O", "substrate_atoms": 24, "positions_from_the_learned_potential_A": [[1.66, 0.96, 6.86], [0.0, 1.91, 8.52], [1.66, 0.95, 10.17], [3.31, 1.91, 13.45], [1.66, 0.96, 15.11], [3.31, 1.91, 16.77], [1.66, 0.96, 20.01], [3.31, 1.91, 21.67], [1.66, 0.96, 23.33], [3.3, 1.9, 26.61], [1.64, 0.96, 28.28], [3.3, 1.93, 29.91], [0.0, 3.82, 6.86], [1.66, 4.78, 8.52], [0.0, 3.82, 10.17], [1.66, 4.78, 13.45], [3.31, 3.82, 15.11], [1.66, 4.78, 16.77], [3.31, 3.82, 20.01], [1.66, 4.78, 21.67], [3.31, 3.82, 23.33], [1.64, 4.8, 26.59], [3.3, 3.83, 28.24], [1.64, 4.76, 29.89], [1.64, 3.06, 53.62], [3.29, 2.6, 52.89], [1.64, 5.32, 52.65], [3.29, 1.12, 51.58], [3.29, 4.06, 51.27], [1.64, 2.56, 50.14], [3.29, 5.52, 50.02], [1.64, 0.17, 49.03], [3.29, 2.96, 48.15], [1.64, 3.28, 47.13], [3.29, 0.47, 47.11], [1.64, 4.73, 45.84], [1.64, 1.86, 45.68], [3.29, 3.34, 44.41], [1.64, 0.41, 44.39], [3.29, 0.1, 43.37], [1.64, 3.02, 42.47], [3.29, 2.7, 41.45], [1.64, 5.51, 41.43], [3.29, 1.26, 40.15], [3.29, 4.12, 40.01], [1.64, 2.64, 38.73], [3.29, 5.57, 38.71], [1.64, 0.15, 37.68], [3.29, 2.95, 36.81], [1.64, 3.34, 35.82], [3.29, 0.55, 35.71], [1.64, 4.78, 34.56], [1.64, 2.0, 34.28], [3.29, 3.5, 33.14], [1.64, 0.51, 33.01], [3.29, 0.07, 32.27]], "relaxed_positions_A": [[1.66, 0.96, 6.86], [0.0, 1.91, 8.52], [1.66, 0.95, 10.17], [3.31, 1.91, 13.45], [1.66, 0.96, 15.11], [3.31, 1.91, 16.77], [1.66, 0.96, 20.01], [3.31, 1.91, 21.67], [1.66, 0.96, 23.33], [3.3, 1.9, 26.6], [1.64, 0.95, 28.27], [3.3, 1.93, 29.91], [0.0, 3.82, 6.86], [1.66, 4.78, 8.52], [0.0, 3.82, 10.17], [1.66, 4.78, 13.45], [3.31, 3.82, 15.11], [1.66, 4.78, 16.77], [3.31, 3.82, 20.01], [1.66, 4.78, 21.67], [3.31, 3.82, 23.33], [1.64, 4.79, 26.58], [3.3, 3.83, 28.23], [1.64, 4.75, 29.9], [1.64, 3.08, 53.62], [3.3, 2.62, 52.89], [1.64, 5.34, 52.65], [3.29, 1.14, 51.58], [3.29, 4.08, 51.27], [1.64, 2.58, 50.14], [3.29, 5.53, 50.02], [1.64, 0.19, 49.03], [3.29, 2.98, 48.15], [1.64, 3.3, 47.13], [3.29, 0.49, 47.11], [1.64, 4.74, 45.84], [1.64, 1.88, 45.68], [3.29, 3.36, 44.41], [1.64, 0.43, 44.39], [3.29, 0.12, 43.37], [1.64, 3.04, 42.47], [3.29, 2.72, 41.45], [1.64, 5.53, 41.43], [3.29, 1.28, 40.15], [3.29, 4.14, 40.01], [1.64, 2.66, 38.73], [3.29, 5.58, 38.71], [1.64, 0.17, 37.68], [3.29, 2.95, 36.8], [1.64, 3.35, 35.82], [3.29, 0.55, 35.73], [1.64, 4.79, 34.55], [1.64, 2.0, 34.27], [3.29, 3.5, 33.15], [1.64, 0.51, 33.0], [3.29, 0.05, 32.24]], "largest_force_eV_per_A": 0.068}, "run_times": ["structure search with the learned potential PET-MAD and D3 (56 atoms): 132 s on 16 vCPUs (AMD EPYC).", "r²SCAN+rVV10 potentials and edges of a bulk crystal in our DFT code, 2 runs (6 to 16 atoms): 5 to 10 s each on 16 vCPUs (AMD EPYC, Intel Xeon).", "HSE06 band edges of a bulk crystal in our DFT code, 2 runs (6 to 16 atoms): 8 to 9 s each on 16 vCPUs (AMD EPYC).", "r²SCAN+rVV10 relaxation of a slab in our DFT code, 3 runs (24 to 56 atoms): 54 to 164 s each on 16 vCPUs (AMD EPYC).", "r²SCAN+rVV10 single point of a slab in our DFT code, 3 runs (24 to 56 atoms): 27 to 105 s each on 16 vCPUs (AMD EPYC)."]}